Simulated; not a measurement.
{"formula": "Zr3Mn2Si3", "space_group": "Cmcm", "property": "magnetic ground state among collinear orders", "method": {"name": "r²SCAN", "program": "dft", "known_error": "On metals of V to Ni other than oxides and halides in our tests, it told rightly whether a magnet has a net moment or is an antiferromagnet in 82 of 96, made strong magnets' net moments 14% too large on average, and gave moments to 13 of 22 that have no magnetic order. Its competing phases and elements may have used any of our builds. Put on one zero, their energies agreed within 0.13 meV per atom in nine of ten, but about one magnetic run in fifty ended in another state."}, "notes": ["The moments are spins alone, and a site's is that within a sphere whose radius is about 0.4 of its atom's shortest bond.", "A label such as Zr1 counts that element's sites, in the structure's order.", "Plain r²SCAN's moments in the antiferromagnetic metals that we tested were about right where the measured ones are large, but 1 to 2 μB too high where those are about 2 μB or less. Plain r²SCAN also gives moments, small or large, to many metals that have no magnetic order."], "caution": "Some of these results are doubtful; see the notes after them.", "values": {"magnetic_order": "antiferromagnetic", "kind_of_order_is_decided_in_this_method": true, "net_moment_μB_per_formula_unit": 0.0, "site_moments_μB": {"Zr1": [0.28, -0.28], "Zr2": [0.09, -0.09], "Mn": [3.0, -3.0], "Si1": [0.03, -0.03], "Si2": [0.03, -0.03]}, "list_of_orders": [{"order": "the ground state's order (spins opposed in none of the Mn–Mn pairs at 2.89 Å, none at 4.45 Å and all at 5.21 Å)", "energy_meV_per_magnetic_atom": -18.7}, {"order": "spins opposed in all of the Mn–Mn pairs at 2.89 Å, none at 4.45 Å and all at 5.21 Å", "energy_meV_per_magnetic_atom": -11.2}, {"order": "spins opposed in all of the Mn–Mn pairs at 2.89 Å, none at 4.45 Å and none at 5.21 Å", "energy_meV_per_magnetic_atom": -0.6}, {"order": "parallel spins", "energy_meV_per_magnetic_atom": 0}]}, "structure": {"cell": {"a": 3.857, "b": 10.567, "c": 13.079}, "sites": [["Zr", "4c", 0, 0.1375, 0.25], ["Zr", "8f", 0, 0.4295, 0.1149], ["Mn", "8f", 0, 0.2786, 0.5813], ["Si", "4c", 0, 0.8374, 0.25], ["Si", "8f", 0, 0.1005, 0.041]], "relaxed_in": "r²SCAN", "starting_structure": "a guess, made by putting other elements into another crystal's structure, and relaxing or resizing it with learned potentials"}, "ground_state": {"method": "r²SCAN", "program": "dft", "energy_above_hull_meV_per_atom": 44}, "notes_on_the_results": {"notes": ["By their coarse meshes of k-points, the list's energies can be several meV off.", "Spins are parallel out to 4.41 Å, and opposed in all of the Mn–Mn pairs at 5.14 Å and in all at 5.62 Å.", "This is the lowest state found from 14 collinear starts. The list's distances and energies, per Mn, are from rougher runs with fewer k-points, on the structure relaxed from parallel spins. With the two compared states relaxed and with the full k-points, this state lies 33 meV per Mn below parallel spins. The list leaves out further states, from +15.0 up."]}}